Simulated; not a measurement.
{"series": "Adsorption of single atoms on a free monolayer of MoS₂, with one top S in 16 missing", "what_changes": "the element", "about": "These values are gathered from the members' own records, and the series may have further members that aren't given here. A pair of members is compared in the methods that have both. The methods disagree on it if two put it in opposite orders, each by more than any stated margin, and it's otherwise too close to tell if one is within that margin. Signs are counted likewise. A percentage is null where the mean size is within the margin. Agreement between methods doesn't show that they're right.", "quantities": [{"quantity": "adsorption energy, in eV", "methods_and_checks": ["Plane-wave PAW DFT, with one adsorbate in a periodic slab's cell. A learned potential proposed the poses, r²SCAN+rVV10 relaxed the best, and the other functionals took its lowest structure, which they relaxed again on metals and left as it was elsewhere, so another form may be lower in them. Each value is for the lowest structure found in which the adsorbate stays whole, counted from the clean slab and the free adsorbate, and is negative for binding. A member that reacted in every start, or in effect in its lowest structure, is missing. Reactions weren't searched for and no barrier was calculated, so a member with no remark on a lower product may be only metastable too. Members can also differ in their cell, as each one's coverage shows, and unlike surfaces in their slab's thickness and in how fully they're ended."], "members": [{"member": "H", "note": "0.7 per nm²; H bonded to the surface's Mo at 2.00 Å, reaching below the outermost atoms; its class is unchecked against measurements", "r²SCAN+rVV10": -2.7, "rev-vdW-DF2": -2.66, "RPBE-D3": -2.51, "HSE06-D3": -2.78, "ωB97M-V": -3.03}, {"member": "N", "note": "0.7 per nm²; N bonded to the surface's Mo at 2.00 Å, reaching below the outermost atoms; its class is unchecked against measurements", "r²SCAN+rVV10": -5.89, "rev-vdW-DF2": -6.19, "RPBE-D3": -5.81, "HSE06-D3": -5.86, "ωB97M-V": -5.77}, {"member": "O", "note": "0.7 per nm²; O bonded to the surface's Mo at 2.06 Å, reaching below the outermost atoms; its class is unchecked against measurements", "r²SCAN+rVV10": -7.15, "rev-vdW-DF2": -7.29, "RPBE-D3": -6.72, "HSE06-D3": -6.84, "ωB97M-V": -7.15}, {"member": "F", "note": "0.7 per nm²; F bonded to the surface's Mo at 2.14 Å; its class is unchecked against measurements", "r²SCAN+rVV10": -4.5, "rev-vdW-DF2": -4.44, "RPBE-D3": -3.99, "HSE06-D3": -4.29, "ωB97M-V": -4.75}, {"member": "Cl", "note": "0.7 per nm²; Cl bonded to the surface's Mo at 2.49 Å; its class is unchecked against measurements", "r²SCAN+rVV10": -3.29, "rev-vdW-DF2": -3.14, "RPBE-D3": -2.85, "HSE06-D3": -3.56, "ωB97M-V": -3.69}], "agreement": {"margin": 0.05, "all methods": {"on_each_member's_sign": {"agree": 5, "disagree": 0}, "on_each_pair's_order": {"agree": 10, "disagree": 0}}, "rev-vdW-DF2 against r²SCAN+rVV10": {"on_each_member's_sign": {"agree": 5, "disagree": 0}, "on_each_pair's_order": {"agree": 10, "disagree": 0}, "mean_difference": -0.038, "mean_absolute_difference_as_percent_of_the_mean_size": 2.9, "mean_absolute_difference_in_changes_between_members_as_percent_of_their_mean_size": 9.6}, "RPBE-D3 against r²SCAN+rVV10": {"on_each_member's_sign": {"agree": 5, "disagree": 0}, "on_each_pair's_order": {"agree": 10, "disagree": 0}, "mean_difference": 0.33, "mean_absolute_difference_as_percent_of_the_mean_size": 7.0, "mean_absolute_difference_in_changes_between_members_as_percent_of_their_mean_size": 9.7}, "HSE06-D3 against r²SCAN+rVV10": {"on_each_member's_sign": {"agree": 5, "disagree": 0}, "on_each_pair's_order": {"agree": 10, "disagree": 0}, "mean_difference": 0.04, "mean_absolute_difference_as_percent_of_the_mean_size": 3.8, "mean_absolute_difference_in_changes_between_members_as_percent_of_their_mean_size": 12.6}, "ωB97M-V against r²SCAN+rVV10": {"on_each_member's_sign": {"agree": 5, "disagree": 0}, "on_each_pair's_order": {"agree": 10, "disagree": 0}, "mean_difference": -0.172, "mean_absolute_difference_as_percent_of_the_mean_size": 4.7, "mean_absolute_difference_in_changes_between_members_as_percent_of_their_mean_size": 11.9}}}]}